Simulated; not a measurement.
{"material": "P4/mmm MnPt(001) on I4₁/amd BaCu₂O₂(001)", "family": "metals on semiconductors and insulators", "design": {"substrate": "BaCu2O2", "film": "MnPt", "fit": 1}, "method": "One abrupt interface between two stoichiometric slabs in vacuum, at 0 K, with the film strained to the substrate. Indices are on the axes of each space group's standard setting. Each crystal was relaxed beforehand in r²SCAN+rVV10 in VASP. The learned potential PET-MAD ranked its faces and endings, and with D3 chose the arrangement, and but for magnetic metals and some other magnets set the film's thinning and inner displacements and each slab's far face, which DFT holds as they are. r²SCAN+rVV10 in our DFT code (PAW, 480 eV, dipole correction) relaxed up to 6 Å on each side of the interface, and the same atoms of each slab alone, for up to three pairs of endings. The values are those of the pair with the highest work of separation less the cost of its two cuts, which is the potential's less what the bare slabs gain in DFT. Band edges are those of the unstrained bulk crystals in HSE06, plus any spin–orbit shift from r²SCAN in VASP, lined up by the atoms' potentials in each slab's middle, and followed to the interface along any field there.", "check_against_measurements": {"summary": "The barriers were compared with published measurements on 249 pairs, whatever face was measured and with a pair's two barriers related by its measured gap, and were 0.45 eV off for electrons and 0.53 for holes (root mean square), with the largest misses on wide gaps. Their differences between two substrates under one metal beat predicting none, though for electrons only narrowly without the gaps of over 5 eV, but those between two metals on one substrate didn't: they were 0.44 eV off against 0.38, though 70% of those measured at 0.2 eV or more had the right sign. The works were compared with those of 62 pairs, mostly from liquid drops on ceramics or glass and then raised by 28% (the median by which the solid metals' calculated surface energies exceed their liquids' measured surface tensions), and were 0.76 J/m² too high on average, most of all on nitrides, SiC and diamond, and their differences were worse than predicting none (1.04 against 0.54 J/m²). The dipole is unchecked. Where two metals' barriers were calculated to differ by 0.65 eV or more, the measured difference was typically a third of that, so a ranking of metals is the calculation's, and may not hold in real contacts. The 25 electron barriers that were calculated at 0.6 eV or less, with 1.5 eV or more for holes, were 0.5 eV too low on average. About a fifth of the library was added after this comparison: most of its magnets, ordered alloys and semimetals, every crystal of over 24 atoms, and those with Pr, Nd or a noble gas. Eleven electron barriers with those metals, seven of them Cr's, were then 0.77 eV off, or 0.43 without Cr on BN, which was 2.2 eV too low. Three more were stopped unfinished.", "properties": {"electron barrier": {"bar": "missed, with an error in a change of substrate of 0.63 eV, against a bar of 0.40 and 1.31 for predicting no change", "least_change_taken_as_resolved": "0.65 eV"}, "hole barrier": {"bar": "missed, with an error in a change of substrate of 0.80 eV, against a bar of 0.40 and 1.71 for predicting no change", "least_change_taken_as_resolved": "0.8 eV"}}, "failed": {"a barrier's change between two metals on one substrate": "an error of 0.44 eV, against a bar of 0.40 and 0.38 for predicting no change", "work of separation": "an error in a change of 1.04 J/m², against a bar of 0.45 and 0.54 for predicting no change"}}, "known_limit": "Against measurements of liquid metals on crystals with a gap, this method's works of separation did worse than predicting no change. They are those of ideal, clean faces, and can be many times the measured ones, above all on diamond, SiC and nitrides. Our DFT code often warns that a k-mesh, which is shifted off Γ, lacks the crystal's symmetry. For 107 bulk crystals with that warning, the HSE06 gaps were within 0.1 eV of VASP's. Its effect on the slabs is untested.", "warnings": ["r²SCAN often makes a magnetic metal's moments too large, as it may MnPt's.", "Nothing tests how far the two crystals would react in time, or whether this interface could be grown. Other faces, endings or oxygen contents can give very different values."], "caution": "Some of these results are doubtful; see the notes after them.", "substrate": {"formula": "BaCu2O2", "space_group": "I4_1/amd", "lattice_lengths_A": [5.693, 5.693, 10.027], "face": "(001)", "cells_in_the_ending": 1, "outer_planes_before_relaxing": "Cu, BaO₂ at 1.3 Å, Cu₂ at 2.5 Å (the cut goes through a plane of Cu₂, and leaves it partly filled, with Cu)", "on_the_relaxed_bare_face": "each element's outermost atom lies at a depth of 0.0 Å for Ba, 0.0 Å for O and 0.0 Å for Cu", "hse06_gap_eV": 2.58, "r2scan_rvv10_gap_without_spin_orbit_coupling_eV": 1.58, "spin_orbit_coupling_included": true, "bare_ionisation_energy_eV": 4.19, "bare_electron_affinity_eV": 1.6}, "film": {"formula": "MnPt", "space_group": "P4/mmm", "lattice_lengths_A": [2.826, 2.826, 3.649], "face": "(001)", "cells_in_the_ending": 1, "outer_planes_before_relaxing": "Pt₂, Mn₂ at 1.8 Å", "on_the_relaxed_bare_face": "each element's outermost atom lies at a depth of 0.0 Å for Pt and 1.7 Å for Mn", "note": "The lattice lengths are the unstrained crystal's, and the bare levels the strained film's.", "bare_work_function_eV": 5.17}, "fit": "2 cells of MnPt(001) on 1 of BaCu₂O₂(001), with [100] along [100], in 32.4 Å² and 72 atoms; the film is strained by +0.7% and +0.7% in the plane and −0.8% along its normal", "values": {"electron_barrier_eV": 1.83, "hole_barrier_eV": 0.75, "work_of_separation_J_per_m2": 1.52, "shortest_distance_across_A": 2.61, "interface_dipole_eV": 1.73}, "standard_errors": {"electron_barrier_eV": 0.2, "hole_barrier_eV": 0.2, "interface_dipole_eV": 0.2}, "definitions": {"electron_barrier_eV": "The substrate's conduction edge less the Fermi level.", "hole_barrier_eV": "The Fermi level less the substrate's valence edge.", "work_of_separation_J_per_m2": "The energy to part the interface into two relaxed slabs, with the film still strained.", "shortest_distance_across_A": "The shortest distance between an atom of the substrate and one of the film.", "interface_dipole_eV": "How far joining raises the film's levels against the substrate's, from where a common vacuum level puts them.", "standard_errors": "Rough allowances for tied endings, a field in a slab, charge in r²SCAN's bands or a semimetal's gap on the k-mesh. They aren't statistical, and leave out the method's own error."}, "search": ["the learned potential PET-MAD, with D3's dispersion, relaxed 32 placings of 2 pairs of endings, and has a work of separation of 1.65 J/m² for this one", "BaCu₂O₂ ends, before relaxing and in one cell of its face, in Cu, BaO₂ at 1.3 Å, Cu₂ at 2.5 Å (the cut goes through a plane of Cu₂, and leaves it partly filled, with Cu)", "MnPt ends, before relaxing and in one cell of its face, in Pt₂, Mn₂ at 1.8 Å", "the potential has no spin, and was given V in place of Mn", "in the search, magnetic MnPt kept its bulk's structure throughout"], "other_endings": ["in the same DFT with MnPt ending in Mn₂, Pt₂ at 1.8 Å, which ranks 0.26 J/m² behind: electron barrier 0.23 eV, hole barrier 2.35 eV, dipole +2.55 eV and work of separation 1.37 J/m², with a bare work function of 4.38 eV for MnPt and Mn–O nearest across (its joined cell's furthest atom, of O, moved 1.64 Å; less sure, for a field in a slab, a rearranged joined cell, a rearranged bare slab and the start of a reaction or of mixing)"], "bonding": "shortest distance across 2.61 Å (Pt–Cu, the film's atom first); contacts within 1.17 times their covalent radii and 0.7 Å of both atoms' shortest: Pt–Cu 12.3 per nm² at 2.61–2.62 Å, Pt–Ba 6.2 per nm² at 3.25–3.26 Å", "magnetism": ["bulk MnPt is antiferromagnetic, with 4.0 µB on Mn, which came lowest from 6 collinear starts in VASP's r²SCAN before it was relaxed, by 72 meV for each magnetic atom; longer and non-collinear orders weren't tried, and the real crystal's may differ", "in our DFT code's spheres, which differ from VASP's, its magnetic atoms nearest the interface have 3.9 to 4.0 µB on Mn, against 4.0 µB on Mn at the bare face; inside the slab they have 4.0 µB on Mn", "MnPt's cells are counted as magnetic ones, and its slab's moments needn't cancel", "with spins started as in the bulk, the joined cell has −0.2 µB, and its parts 0.0"], "moments_of_the_structures_atoms_bohr_magnetons": [-0.0, -0.0, -0.0, -0.0, -0.0, -0.0, -0.0, -0.0, -0.0, -0.0, -0.0, -0.0, -0.0, -0.0, -0.0, -0.0, -0.0, -0.0, -0.0, -0.0, -0.0, -0.0, -0.0, -0.0, -0.0, -0.0, -0.0, -0.0, -0.0, -0.01, -0.02, -0.0, 0.0, -0.02, -0.05, -0.05, -0.03, 0.0, -0.01, -0.04, 4.28, -4.28, -0.0, -0.0, 4.04, -4.04, 0.0, 0.0, 4.04, -4.02, 0.01, 0.01, 4.0, -3.96, -0.01, -0.01, 4.28, -4.28, -0.0, -0.0, 4.04, -4.04, 0.0, 0.0, 4.03, -4.02, 0.0, 0.0, 3.93, -3.96, 0.01, 0.01], "structure": {"cell_A": [[5.693, 0.0, 0.0], [0.0, 5.693, 0.0], [0.0, 0.0, 48.0]], "symbols": "Cu O Ba O Cu Cu O Ba O Cu Cu O Ba O Cu Cu O Ba O Cu Cu O Ba O Cu Cu O Ba O Cu Cu O Ba O Cu Cu O Ba O Cu Mn Mn Pt Pt Mn Mn Pt Pt Mn Mn Pt Pt Mn Mn Pt Pt Mn Mn Pt Pt Mn Mn Pt Pt Mn Mn Pt Pt Mn Mn Pt Pt", "substrate_atoms": 40, "positions_from_the_learned_potential_A": [[5.68, 1.82, 7.42], [5.66, 0.02, 7.39], [2.85, 5.62, 7.36], [2.84, 2.89, 7.77], [4.2, 2.9, 8.97], [1.48, 2.89, 8.97], [5.69, 2.95, 10.04], [5.69, 0.01, 10.0], [2.84, 0.01, 10.08], [2.84, 4.25, 11.22], [2.85, 1.44, 11.23], [2.85, 2.85, 12.43], [0.0, 2.85, 12.54], [5.69, 5.69, 12.64], [1.42, 0.0, 13.79], [4.27, 0.0, 13.79], [2.85, 0.0, 14.94], [2.85, 2.85, 15.04], [5.69, 2.85, 15.15], [0.0, 1.42, 16.3], [0.0, 4.27, 16.3], [0.0, 0.0, 17.45], [2.85, 0.0, 17.55], [2.85, 2.85, 17.66], [4.27, 2.85, 18.81], [1.42, 2.85, 18.81], [0.0, 2.85, 19.95], [0.0, 0.0, 20.06], [2.85, 5.69, 20.16], [2.86, 4.28, 21.33], [2.86, 1.41, 21.33], [2.87, 2.85, 22.46], [0.02, 2.81, 22.63], [0.03, 5.69, 22.6], [1.47, 5.67, 23.72], [4.28, 5.67, 23.72], [2.87, 0.04, 24.84], [2.87, 2.78, 25.16], [0.02, 3.35, 25.01], [0.02, 4.61, 26.29], [0.02, 4.65, 40.64], [0.02, 1.8, 40.64], [4.29, 3.22, 38.83], [1.45, 3.22, 38.83], [0.02, 4.65, 37.02], [0.02, 1.8, 37.02], [4.29, 3.22, 35.21], [1.45, 3.22, 35.21], [0.02, 4.65, 33.4], [0.02, 1.8, 33.4], [4.29, 3.22, 31.59], [1.45, 3.22, 31.59], [0.02, 4.65, 29.78], [0.02, 1.8, 29.78], [4.29, 3.22, 27.97], [1.45, 3.22, 27.97], [2.87, 1.8, 40.64], [2.87, 4.65, 40.64], [1.45, 0.38, 38.83], [4.29, 0.38, 38.83], [2.87, 1.8, 37.02], [2.87, 4.65, 37.02], [1.45, 0.38, 35.21], [4.29, 0.38, 35.21], [2.87, 1.8, 33.4], [2.87, 4.65, 33.4], [1.45, 0.38, 31.59], [4.29, 0.38, 31.59], [2.87, 1.8, 29.78], [2.87, 4.65, 29.78], [1.45, 0.38, 27.97], [4.29, 0.38, 27.97]], "relaxed_positions_A": [[5.68, 1.82, 7.42], [5.66, 0.02, 7.39], [2.85, 5.62, 7.36], [2.84, 2.89, 7.77], [4.2, 2.9, 8.97], [1.48, 2.89, 8.97], [5.69, 2.95, 10.04], [5.69, 0.01, 10.0], [2.84, 0.01, 10.08], [2.84, 4.25, 11.22], [2.85, 1.44, 11.23], [2.85, 2.85, 12.43], [0.0, 2.85, 12.54], [5.69, 5.69, 12.64], [1.42, 0.0, 13.79], [4.27, 0.0, 13.79], [2.85, 0.0, 14.94], [2.85, 2.85, 15.04], [5.69, 2.85, 15.15], [0.0, 1.42, 16.3], [0.0, 4.27, 16.3], [0.0, 0.0, 17.45], [2.85, 0.0, 17.55], [2.85, 2.85, 17.66], [4.27, 2.85, 18.81], [1.42, 2.85, 18.81], [0.0, 2.85, 19.95], [0.0, 0.0, 20.06], [2.85, 5.69, 20.16], [2.85, 4.29, 21.34], [2.85, 1.41, 21.34], [2.86, 2.85, 22.47], [0.02, 2.83, 22.59], [0.02, 5.72, 22.62], [1.47, 5.69, 23.72], [4.27, 5.69, 23.72], [2.87, 0.02, 24.85], [2.87, 2.79, 25.14], [0.02, 3.34, 25.03], [0.02, 4.57, 26.32], [0.02, 4.64, 40.57], [0.02, 1.79, 40.57], [4.29, 3.21, 38.76], [1.45, 3.21, 38.76], [0.02, 4.64, 36.95], [0.02, 1.79, 36.95], [4.29, 3.21, 35.14], [1.45, 3.21, 35.14], [0.02, 4.64, 33.33], [0.02, 1.79, 33.33], [4.3, 3.21, 31.53], [1.44, 3.21, 31.53], [0.02, 4.67, 29.69], [0.02, 1.73, 29.69], [4.3, 3.19, 28.04], [1.44, 3.19, 28.04], [2.87, 1.79, 40.57], [2.87, 4.64, 40.57], [1.45, 0.37, 38.76], [4.29, 0.37, 38.76], [2.87, 1.79, 36.95], [2.87, 4.64, 36.95], [1.45, 0.37, 35.14], [4.29, 0.37, 35.14], [2.87, 1.79, 33.33], [2.87, 4.64, 33.33], [1.45, 0.36, 31.55], [4.29, 0.36, 31.55], [2.87, 1.78, 29.7], [2.87, 4.66, 29.68], [1.45, 0.36, 27.93], [4.29, 0.36, 27.93]], "largest_force_eV_per_A": 0.032}, "notes_on_the_results": {"warnings": ["BaCu₂O₂'s bare levels, and so the dipole, are those of its partly filled plane, and may be far from a real surface's. So may the line-up, where the crystals hardly bond.", "The Fermi level has reached r²SCAN's own valence band, whose carriers hold it back, so the barriers are less sure. The edges are read just behind the relaxed atoms.", "Alone, the slab of BaCu₂O₂ has rearranged, moving an atom of Cu by 1.2 Å. Its bare levels are that slab's, and the work is measured against it."]}, "run_times": ["structure search with the learned potential PET-MAD and D3 (72 atoms): 161 s on 16 vCPUs (AMD EPYC).", "r²SCAN+rVV10 potentials and edges of a bulk crystal in our DFT code (10 atoms): 6 s on 16 vCPUs (AMD EPYC).", "HSE06 band edges of a bulk crystal in our DFT code (10 atoms): 7 s on 16 vCPUs (AMD EPYC).", "r²SCAN+rVV10 relaxation of a slab in our DFT code, 5 runs (32 to 72 atoms): 73 to 3,930 s each on 16 vCPUs (AMD EPYC, Intel Xeon).", "r²SCAN+rVV10 single point of a slab in our DFT code, 5 runs (32 to 72 atoms): 46 to 872 s each on 16 vCPUs (AMD EPYC, Intel Xeon)."]}